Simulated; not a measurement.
{"property": "how strain changes a point defect's energies", "host": "anatase TiO2", "formula": "TiO2", "defect": "Mg on a site of Ti paired with Y on a site of Ti", "symbol": "Mg_Ti–Y_Ti", "method": "Plane-wave PAW DFT, in a supercell of 162 sites with one k-point away from Γ, Gaussian smearing of 0.01 eV and no symmetry, at 0 K and without vibrations, dispersion or spin–orbit coupling. Each charge starts from its own lowest site, structure and spin, which a search of many sites, rebonded shapes and random moves had found in r²SCAN and HSE06, without strain and with an older build. HSE06 relaxed the atoms to 0.005 eV/Å without strain, and to 0.01 at each strain of the series. DD-r²SCAN and r²SCAN each moved the atoms again, without strain. Each method has its own lattice and elastic constants, and its cutoff's middle is 510 eV in HSE06, 570 eV in DD-r²SCAN and 570 eV in r²SCAN. DD-r²SCAN is a dielectric-dependent global hybrid on r²SCAN, whose 16.6% of exact exchange is the inverse of r²SCAN's optical permittivity. Each relaxed cell was searched for lower electronic states. A strained one starts from the unstrained structure and magnetic order, so another form may come lower under strain. Dipoles come from the stress less the perfect supercell's, averaged over the defect's own symmetry. Charged formation energies have Kumagai and Oba's correction, with r²SCAN's static permittivity and its slope in the strain. Their dipoles take the band edge's own slope, in place of the program's estimated offset.", "known_error": "Against measurements, and as a share of their mean size, HSE06 missed the volumes of 12 dopants in Si, Ge, GaAs and diamond by 20% on average, the pressure shifts of 16 levels in Si, Ge, GaAs and InP by 19%, and the traceless dipoles of 6 defects in Si and diamond by 26%, with every clear sign right. Most of those levels' shifts are largely the band's own. No other host was checked, and so no oxide or nitride.", "definitions": "Strain and stress are positive in tension. The conventional cell's a lies along x and its b in the plane of x and y, and tensors are listed as xx, yy, zz, yz, xz and xy. The elastic dipole is minus the formation energy's slope in the strain, with the atoms' chemical potentials fixed. The relaxation volume is that energy's slope in the pressure, where 1 Å³ is 6.24 meV/GPa. It's the crystal's change of volume at a fixed number of sites. An atom's listed neighbours are only its nearest, and may leave out bonds that are over about a tenth longer. A charged defect's values depend on where its electrons go, and have the Fermi level tied to the valence band's top unless they name the conduction band. Where a strain splits either edge, dipoles and slopes take its mean, while the series takes the highest valence state and the lowest conduction one. Under biaxial strain the crystal is a film on the named plane with a free face, and under uniaxial stress a bar along the named direction with free sides, both by linear elasticity. Slopes are for the printed orientation under each equivalent plane or direction. The series takes at each sign the one that lowers the energy most, as if the defect could turn. Each charge is oriented and turned by itself, so the difference of two charges' printed slopes needn't be a level's. The values hold only for the printed form and its copies under the host's symmetry. Any form on an unlike site or along an unlike bond wasn't strained, though it can lie close in energy and have slopes of the other sign.", "notes": ["This host's static permittivity grows quickly under tension, and its inverse is extrapolated linearly, so charged states' values there are less sure.", "At the charge -3: In the search this pair lay above its separated parts at every Fermi level, so it isn't bound, and would last only while they can't move.", "By the search it can also take the charge 0 and +1, at which it wasn't strained."], "host_crystal": {"space_group": "I4_1/amd", "a_b_c_Å": {"HSE06": [3.759, 3.759, 9.586], "DD-r²SCAN": [3.758, 3.758, 9.541], "r²SCAN": [3.777, 3.777, 9.581]}, "volume_per_atom_Å3": {"HSE06": 11.29, "DD-r²SCAN": 11.23, "r²SCAN": 11.39}, "bulk_modulus_GPa": {"HSE06": 201, "DD-r²SCAN": 204, "r²SCAN": 189}, "elastic_constants_in_HSE06_GPa": {"C11": 371, "C12": 164, "C13": 159, "C33": 227, "C44": 53, "C66": 67}, "band_gap_eV": {"HSE06": 3.71, "DD-r²SCAN": 4.0, "r²SCAN": 2.52}, "gap_under_pressure_meV_per_GPa": {"HSE06": -1.3, "DD-r²SCAN": -1.5, "r²SCAN": -3.4}, "dipole_to_add_per_unit_charge_for_the_conduction_band_in_HSE06_eV": [3.4, 3.4, -2.6, 0.0, 0.0, 0.0]}, "states": [{"charge": -1, "net_spin_μB": 0, "structure_in_HSE06": {"point_group_within_0.1_Å": "m", "in_words": "One Y has 6 O at 2.12 to 2.26 Å, and lies 0.18 Å from a site of Ti, which in the perfect crystal has 6 neighbours at a mean 1.94 Å. One Mg has 6 O at 1.92 to 2.09 Å, and lies 0.29 Å from a site of Ti, which in the perfect crystal has 6 neighbours at a mean 1.94 Å. The host's other largest moves are O by 0.58 Å, O by 0.44 Å and Ti by 0.43 Å.", "nearest_atoms_Å": ["Mg 0.00 -1.92 0.14", "Y 0.00 1.92 -0.14", "O 0.00 -3.70 -0.57", "O 1.94 -1.70 0.46", "O -1.94 -1.70 0.47", "O 0.01 -1.66 2.12", "O 0.00 -0.19 -0.89", "O -0.01 -1.28 -1.86", "O -2.02 2.01 0.50", "O 2.02 2.01 0.50", "O 0.02 4.03 -0.57", "O 0.01 2.13 -2.31", "O 0.00 2.04 2.12", "Ti 0.00 0.38 -2.82"]}, "Bader_charges_and_volumes_in_HSE06": "Y +2.26 e and 12.2 Å³; Mg +1.76 e and 4.4 Å³; the perfect host's O -1.23 e and 13.6 Å³; the perfect host's Ti +2.45 e and 6.8 Å³", "elastic_dipole_eV": {"HSE06": [28.2, 27.0, 25.7, -0.7, 0.0, 0.0], "DD-r²SCAN": [27.9, 25.2, 25.3, -0.7, 0.0, 0.0], "r²SCAN": [26.6, 24.0, 23.4, -0.8, 0.0, 0.0]}, "relaxation_volume_Å3": {"HSE06": 21.1, "DD-r²SCAN": 20.2, "r²SCAN": 20.4}, "relaxation_volume_with_the_Fermi_level_at_the_conduction_band_Å3": {"HSE06": 21.3, "DD-r²SCAN": 20.5, "r²SCAN": 20.9}, "slopes_of_the_formation_energy": {"meV_per_%_of_biaxial_strain": {"(0 0 1)": {"HSE06": -193, "DD-r²SCAN": -176, "r²SCAN": -165}}, "meV_per_%_of_strain_under_uniaxial_stress": {"[1 0 0]": {"HSE06": -84, "DD-r²SCAN": -87, "r²SCAN": -82}, "[0 1 0]": {"HSE06": -70, "DD-r²SCAN": -54, "r²SCAN": -52}}}}, {"charge": -3, "net_spin_μB": 0, "structure_in_HSE06": {"point_group_within_0.1_Å": "m", "in_words": "One Mg has 6 O at 1.99 to 2.07 Å, and lies on a site of Ti, which in the perfect crystal has 6 neighbours at a mean 1.94 Å. One Y has 6 O at 2.09 to 2.26 Å, and lies on a site of Ti, which in the perfect crystal has 6 neighbours at a mean 1.94 Å.", "nearest_atoms_Å": ["Mg -0.01 0.96 1.21", "Y 0.00 -0.96 -1.21", "O 1.95 0.91 1.62", "O -1.95 0.92 1.62", "O -0.01 1.09 -0.80", "O 0.01 2.92 0.76", "O -0.01 -1.09 0.98", "O 0.00 0.93 3.28", "O 2.04 -1.02 -1.82", "O -2.04 -1.01 -1.82", "O -0.01 -3.04 -0.70", "O 0.00 -1.00 -3.47"]}, "Bader_charges_and_volumes_in_HSE06": "Mg +1.76 e and 4.4 Å³; Y +2.24 e and 11.6 Å³", "elastic_dipole_eV": {"HSE06": [32.8, 34.4, 20.2, -1.3, 0.0, 0.0], "DD-r²SCAN": [32.6, 34.3, 19.9, -1.3, 0.0, 0.0], "r²SCAN": [30.8, 32.3, 18.0, -1.3, 0.0, 0.0]}, "relaxation_volume_Å3": {"HSE06": 20.3, "DD-r²SCAN": 19.6, "r²SCAN": 19.1}, "relaxation_volume_with_the_Fermi_level_at_the_conduction_band_Å3": {"HSE06": 20.9, "DD-r²SCAN": 20.3, "r²SCAN": 20.8}, "slopes_of_the_formation_energy": {"meV_per_%_of_biaxial_strain": {"(0 0 1)": {"HSE06": -390, "DD-r²SCAN": -391, "r²SCAN": -368}}, "meV_per_%_of_strain_under_uniaxial_stress": {"[1 0 0]": {"HSE06": -145, "DD-r²SCAN": -146, "r²SCAN": -140}, "[0 1 0]": {"HSE06": -165, "DD-r²SCAN": -166, "r²SCAN": -158}}}}], "levels": [{"transition": "(-1/-3)", "notes": ["These charges' lowest forms are different centres, on unlike sites, along unlike axes or with their parts exchanged. So this level and its shifts hold only if the defect can move from one to the other."], "above_the_valence_band_eV": {"HSE06": 1.5, "DD-r²SCAN": 1.56, "r²SCAN": 0.66}, "growth_of_its_distance_from_the_valence_band_meV_per_GPa": {"HSE06": -3, "DD-r²SCAN": -2, "r²SCAN": -4}, "growth_of_its_distance_from_the_conduction_band_meV_per_GPa": {"HSE06": 1, "DD-r²SCAN": 1, "r²SCAN": 0}}], "agreement_of_the_methods": "Each of the defect's volumes and slopes has 3 methods. Of the 10 that aren't close to zero, they agree on every sign, and their range is a median 5% of the largest size. They agree on the order of the charges' volumes.", "series_in_HSE06": {"hydrostatic_pressure": {"volume_change_%": [-1.5, 0.0, 1.5], "pressure_GPa": [3.09, 0.0, -2.93], "band_gap_eV": [3.703, 3.708, 3.711], "charge_-1": {"change_in_formation_energy_meV": [391, 0, -407], "mean_distance_from_Y_to_its_6_nearest_O_Å": [2.175, 2.182, 2.19], "mean_distance_from_Mg_to_its_6_nearest_O_Å": [1.984, 1.996, 2.01]}, "charge_-3": {"change_in_formation_energy_meV": [386, 0, -397], "mean_distance_from_Mg_to_its_6_nearest_O_Å": [2.01, 2.024, 2.039], "mean_distance_from_Y_to_its_6_nearest_O_Å": [2.146, 2.157, 2.168]}, "(-1/-3)_between_different_centres_above_the_valence_band_eV": [1.498, 1.501, 1.506]}, "biaxial_strain_on_(0 0 1)": {"strain_%": [-2.0, -1.0, 0.0, 1.0, 2.0], "stress_GPa": [-6.25, -3.12, 0.0, 3.17, 6.36], "volume_change_per_unit_strain": 0.6, "band_gap_eV": [3.934, 3.819, 3.708, 3.61, 3.522], "rise_of_the_valence_top_beyond_its_mean_slope_meV": [-16, -7, 0, -5, -17], "charge_-1": {"change_in_formation_energy_meV": [319, 182, 0, -201, -420], "mean_distance_from_Y_to_its_6_nearest_O_Å": [2.192, 2.184, 2.182, 2.184, 2.186], "mean_distance_from_Mg_to_its_6_nearest_O_Å": [2.009, 1.997, 1.996, 2.001, 2.008]}, "charge_-3": {"change_in_formation_energy_meV": [794, 398, 0, -376, -751], "mean_distance_from_Mg_to_its_6_nearest_O_Å": [2.009, 2.016, 2.024, 2.033, 2.043], "mean_distance_from_Y_to_its_6_nearest_O_Å": [2.148, 2.152, 2.157, 2.162, 2.169]}, "(-1/-3)_between_different_centres_above_the_valence_band_eV": [1.738, 1.609, 1.501, 1.413, 1.335]}, "uniaxial_stress_along_[1 0 0]_unless_another_is_named": {"strain_%": [-1.0, 0.0, 1.0], "stress_GPa": [-2.52, 0.0, 2.47], "volume_change_per_unit_strain": 0.24, "band_gap_eV": [3.755, 3.708, 3.671], "rise_of_the_valence_top_beyond_its_mean_slope_meV": [-5, 0, -3], "charge_-1": {"direction": ["[0 1 0]", null, "[1 0 0]"], "change_in_formation_energy_meV": [63, 0, -77], "mean_distance_from_Y_to_its_6_nearest_O_Å": [2.186, 2.182, 2.185], "mean_distance_from_Mg_to_its_6_nearest_O_Å": [1.999, 1.996, 1.999]}, "charge_-3": {"direction": ["[1 0 0]", null, "[0 1 0]"], "change_in_formation_energy_meV": [160, 0, -151], "mean_distance_from_Mg_to_its_6_nearest_O_Å": [2.022, 2.024, 2.029], "mean_distance_from_Y_to_its_6_nearest_O_Å": [2.155, 2.157, 2.16]}, "(-1/-3)_between_different_centres_above_the_valence_band_eV": [1.549, 1.501, 1.464]}}, "run_times": ["HSE06 relaxation and search for lower states of the perfect supercell, in the DFT code (162 atoms): 39 s on one H200.", "HSE06 relaxation and search for lower states, in the DFT code, 2 runs (162 atoms): 40 s each on one H100.", "HSE06 relaxations and searches for lower states under strain of the perfect supercell, in the DFT code, 3 runs (162 atoms): 61 to 113 s each on one H200.", "HSE06 relaxations and searches for lower states under strain of the perfect supercell, in the DFT code (162 atoms): 71 s on one H100.", "HSE06 relaxations and searches for lower states under strain, in the DFT code, 2 runs (162 atoms): 259 to 266 s each on one H100.", "DD-r²SCAN relaxation and search for lower states of the perfect supercell, in the DFT code (162 atoms): 51 s on one H200.", "DD-r²SCAN relaxation and search for lower states, in the DFT code, 2 runs (162 atoms): 50 to 54 s each on one H100.", "r²SCAN relaxation and search for lower states of the perfect supercell, in the DFT code (162 atoms): 199 s on 8 vCPUs (AMD EPYC).", "r²SCAN relaxation and search for lower states, in the DFT code, 2 runs (162 atoms): 426 to 765 s each on 8 vCPUs (AMD EPYC 9755)."]}